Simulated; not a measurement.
{"formula": "Ca3Ge5", "space_group": "P-62m", "property": "orbital make-up of the electronic states", "method": {"name": "r²SCAN, with Löwdin's projections of the states", "program": "our DFT code", "known_error": "In our tests on 61 crystals, our DFT code and VASP agreed within 0.05 eV on a centre and 1 point on a share nine times in ten, but another choice of orbitals often changes a share by 10 to 60% of itself, and typically moves a centre by 0.1 eV, or by 0.3 for an early metal's d and 0.7 for a metal's p."}, "notes": ["Our DFT code projects the states on free atoms' orbitals, made orthogonal by Löwdin's method, and our own script averages over energy, so counts and shares are approximate.", "A shell's centre is the mean energy of the middle 80% of its filled states, over all its element's atoms, and its marks are the means around their 10% and 90% points. Its count includes its share of the bonds, so a formally empty shell has one too.", "Energies are from the Fermi level, and states are counted down to −17 eV. A shell may have gaps between its marks, so its centre is a mean and needn't be a level. Weight in a distant band can pull a mark far out, and the centre too.", "Densities of states are of both spins, and are converged to about 5%, except beside narrow peaks and in dips. Those at the Fermi level are averaged over about 0.1 eV, so beside a steep edge they take in its tail.", "The rest of the states lies in shells that aren't named, such as most elements' outer s, or in no orbital, as between the atoms. Most metals' empty p shells aren't projected on, so their neighbours' counts and shares take in part of that weight.", "The empty d shell of Ca is projected on for the shares, and not for the counts.", "The d shell of Ca is wide enough to take in part of the neighbours' states, so its weight at the Fermi level can be too high."], "caution": "The crystal's structure or ground state is in some doubt; see the notes after the results.", "structure": {"cell": {"a": 7.065, "c": 4.347}, "sites": [["Ca", "3f", 0.344, 0, 0], ["Ge", "2d", "1/3", "2/3", 0.5], ["Ge", "3g", 0.7043, 0, 0.5]], "relaxed_in": "r²SCAN", "starting_structure": "a guess, made by putting other elements into another crystal's structure, and relaxing or resizing it with learned potentials"}, "values": {"filled_shells": {"Ge 4s": {"electrons_per_atom": 1.5, "centre_eV": -8.47, "lower_mark_eV": -11.2, "upper_mark_eV": -3.4}, "Ge 4p": {"electrons_per_atom": 3.2, "centre_eV": -2.79, "lower_mark_eV": -7.5, "upper_mark_eV": -0.7}}, "states_at_the_fermi_level_per_eV_per_atom": 0.36, "mean_states_per_eV_per_atom_in_ranges_from_the_fermi_level": {"−1.5 to 0 eV": 0.43, "−0.3 to 0 eV": 0.4, "0 to 0.3 eV": 0.27, "0 to 1.5 eV": 0.34}, "shares_at_the_fermi_level_percent": {"Ge 4p": 54, "Ca 3d": 37, "Ge 4s": 4, "the rest": 5}, "states_at_the_fermi_level_per_eV_per_atom_of_its_element": {"Ca 3d": 0.36, "Ge 4s": 0.025, "Ge 4p": 0.31}}, "ground_state": {"method": "r²SCAN", "program": "our DFT code", "energy_above_hull_meV_per_atom": 55, "magnetic_order": "none"}, "notes_on_the_results": {"notes": ["Within 1.5 eV of the Fermi level the density of states, per eV and atom and averaged over about 0.1 eV, is highest (0.62) at −1.40 eV. Within 1.5 eV of the Fermi level it is lowest (0.21) at +0.40 eV.", "The remaining notes are on the crystal's structure and ground state.", "Learned potentials relaxed some other structures of this formula and put them higher, and DFT didn't calculate them, so one may still be lower."]}, "run_times": {"this_property": ["Our DFT code, r²SCAN single point with density of states, 2 runs (8 atoms, 288 k-points, 1,815-point k-mesh for the density of states): 51 s each on 4 vCPUs (AMD EPYC).", "Of these, the runs added for the analysis of the shells (methods run: r²SCAN) used 3.4 vCPU-minutes.", "Of these, the runs added for the analysis of the Fermi level (methods run: r²SCAN) used 3.4 vCPU-minutes.", "A calculation may also rest on runs that weren't added for it."]}}